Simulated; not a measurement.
{"formula": "Nb3S", "space_group": "I-42m", "property": "Bader charges", "method": {"name": "r²SCAN, with Bader's analysis of the density", "program": "our DFT code", "known_error": "In our tests on over 100 crystals, our DFT code's and VASP's mean charges of an element differed by 0.01 e in the median, and by about 0.3 e at most, in perchlorates, where our DFT code's match a calculation with all the electrons."}, "notes": ["Sites are numbered by element in the order of the structure's list, and are given only where an element's atoms differ by 0.05 e or more.", "A Bader charge is not an oxidation state: in a salt it's usually smaller, and in an alloy it also counts how the atoms share the space.", "Our own script averages the atoms' charges, and gives any maximum of the density on a bond between two like atoms of a non-metal or metalloid to those atoms.", "Electrons between the atoms, as in an electride, count as an atom's unless the density has a maximum there."], "values": {"mean_charges_e": {"Nb": 0.52, "S": -1.56}, "charges_of_unlike_sites_e": {"Nb1": 0.67, "Nb2": 0.44, "Nb3": 0.45}, "mean_basin_volumes_Å3": {"Nb": 16.2, "S": 16.7}}, "structure": {"cell": {"a": 10.343, "c": 4.869}, "sites": [["Nb", "8f", 0.3584, 0, 0], ["Nb", "8i", 0.0932, 0.0932, 0.2401], ["Nb", "8i", 0.1996, 0.1996, 0.7167], ["S", "8g", 0.2894, 0, 0.5]], "relaxed_in": "r²SCAN", "starting_structure": "a guess, made by putting other elements into another crystal's structure, and relaxing or resizing it with learned potentials"}, "ground_state": {"method": "r²SCAN", "program": "our DFT code", "energy_above_hull_meV_per_atom": 49, "magnetic_order": "none"}, "run_times": {"this_property": ["Our DFT code, r²SCAN single point with Bader charges (16 atoms, 320 k-points): 74 s on 4 vCPUs (AMD EPYC)."]}}